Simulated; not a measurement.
{"material": "Pa-3 CuS₂(110) on R3m MoS₂(0001)", "family": "metals on semiconductors and insulators", "design": {"substrate": "MoS2 R3m", "film": "CuS2", "fit": 1}, "method": "One abrupt interface between two stoichiometric slabs in vacuum, at 0 K, with the film strained to the substrate. Each crystal was relaxed beforehand in r²SCAN+rVV10 in VASP. The learned potential PET-MAD ranked its faces and endings, and with D3 chose the arrangement, and but for a ferromagnet set the film's thinning and inner displacements and each slab's far face, which DFT holds as they are. r²SCAN+rVV10 in our DFT code (PAW, 480 eV, dipole correction) relaxed up to 6 Å on each side of the interface, and the same atoms of each slab alone, for up to three pairs of endings. The values are those of the pair with the highest work of separation less what its two cuts cost in the potential. Band edges are those of the unstrained bulk crystals in HSE06, plus any spin–orbit shift from r²SCAN in VASP, lined up by the atoms' potentials in each slab's middle, and followed to the interface along any field there.", "check_against_measurements": {"summary": "The barriers were compared with published measurements on 249 pairs, whatever face was measured and with a pair's two barriers related by its measured gap, and were 0.45 eV off for electrons and 0.53 for holes (root mean square), with the largest misses on wide gaps. Their differences between two substrates under one metal beat predicting none, though for electrons only narrowly without the gaps of over 5 eV, but those between two metals on one substrate didn't: they were 0.44 eV off against 0.38, though 70% of those measured at 0.2 eV or more had the right sign. The works were compared with those of 62 pairs, mostly from liquid drops on ceramics or glass and then raised by 28% (the median by which the solid metals' calculated surface energies exceed their liquids' measured surface tensions), and were 0.76 J/m² too high on average, most of all on nitrides, SiC and diamond, and their differences were worse than predicting none (1.04 against 0.54 J/m²). The dipole is unchecked. Where two metals' barriers were calculated to differ by 0.65 eV or more, the measured difference was typically a third of that, so a ranking of metals is the calculation's, and may not hold in real contacts. The 25 electron barriers that were calculated at 0.6 eV or less, with 1.5 eV or more for holes, were 0.5 eV too low on average. About a fifth of the library was added after this comparison: most of its magnets, ordered alloys and semimetals, every crystal of over 24 atoms, and those with Pr, Nd or a noble gas. Eleven electron barriers with those metals, seven of them Cr's, were then 0.77 eV off, or 0.43 without Cr on BN, which was 2.2 eV too low. Three more were stopped unfinished.", "properties": {"electron barrier": {"bar": "missed, with an error in a change of substrate of 0.63 eV, against a bar of 0.40 and 1.31 for predicting no change", "least_change_taken_as_resolved": "0.65 eV"}, "hole barrier": {"bar": "missed, with an error in a change of substrate of 0.80 eV, against a bar of 0.40 and 1.71 for predicting no change", "least_change_taken_as_resolved": "0.8 eV"}}, "failed": {"a barrier's change between two metals on one substrate": "an error of 0.44 eV, against a bar of 0.40 and 0.38 for predicting no change", "work of separation": "an error in a change of 1.04 J/m², against a bar of 0.45 and 0.54 for predicting no change"}}, "known_limit": "Against measurements of liquid metals on crystals with a gap, this method's works of separation did worse than predicting no change. They are those of ideal, clean faces, and can be many times the measured ones, above all on diamond, SiC and nitrides. Our DFT code often warns that a k-mesh, which is shifted off Γ, lacks the crystal's symmetry. For 107 bulk crystals with that warning, the HSE06 gaps were within 0.1 eV of VASP's. Its effect on the slabs is untested.", "warnings": ["Nothing tests whether the two crystals would react, or whether this interface could be grown. Other faces, endings or oxygen contents can give very different values."], "caution": "Some of these results are doubtful; see the notes after them.", "substrate": {"formula": "MoS2", "space_group": "R3m", "lattice_lengths_A": [3.178, 3.178, 18.608], "face": "(0001)", "cells_in_the_ending": 1, "outer_planes_before_relaxing": "S, Mo at 1.6 Å", "hse06_gap_eV": 1.41, "spin_orbit_coupling_included": true, "bare_ionisation_energy_eV": 5.74, "bare_electron_affinity_eV": 4.33}, "film": {"formula": "CuS2", "space_group": "Pa-3", "lattice_lengths_A": [5.761, 5.761, 5.761], "face": "(110)", "cells_in_the_ending": 1, "outer_planes_before_relaxing": "S, Cu₂S₂ at 0.8 Å, S at 1.6 Å, S at 2.0 Å", "bare_work_function_eV": 5.47}, "fit": "2 cells of CuS₂(110) on 11 of MoS₂(0001), with [1-10] along [41-50], in 96.2 Å² and 204 atoms; the film is strained by +4.5% and −2.0% in the plane and −0.4% along its normal", "values": {"electron_barrier_eV": 1.11, "hole_barrier_eV": 0.3, "work_of_separation_J_per_m2": 0.28, "shortest_distance_across_A": 2.91, "interface_dipole_eV": 0.03}, "standard_errors": {"electron_barrier_eV": 0.2, "hole_barrier_eV": 0.2}, "definitions": {"electron_barrier_eV": "The substrate's conduction edge less the Fermi level.", "hole_barrier_eV": "The Fermi level less the substrate's valence edge.", "work_of_separation_J_per_m2": "The energy to part the interface into two relaxed slabs, with the film still strained.", "shortest_distance_across_A": "The shortest distance between an atom of the substrate and one of the film.", "interface_dipole_eV": "How far joining raises the film's levels against the substrate's, from where a common vacuum level puts them.", "standard_errors": "Rough allowances for tied endings, a field in a slab or charge in r²SCAN's bands. They aren't statistical, and leave out the method's own error."}, "search": ["the learned potential PET-MAD, with D3's dispersion, relaxed 32 placings, and has a work of separation of 0.32 J/m² for this one", "MoS₂ ends, before relaxing and in one cell of its face, in S, Mo at 1.6 Å", "CuS₂ ends, before relaxing and in one cell of its face, in S, Cu₂S₂ at 0.8 Å, S at 1.6 Å, S at 2.0 Å"], "other_endings": [], "bonding": "shortest distance across 2.91 Å (S–S, the film's atom first); contacts within 1.17 times their covalent radii and 0.7 Å of both atoms' shortest: none", "structure": {"cell_A": [[-1.589, 8.256, 0.0], [-11.121, -2.752, 0.0], [0.0, 0.0, 50.4]], "symbols": "S Mo S S Mo S S Mo S S Mo S S Mo S S Mo S S Mo S S Mo S S Mo S S Mo S S Mo S S Mo S S Mo S S Mo S S Mo S S Mo S S Mo S S Mo S S Mo S S Mo S S Mo S S Mo S S Mo S S Mo S S Mo S S Mo S S Mo S S Mo S S Mo S S Mo S S Mo S S Mo S S Mo S S Mo S S Mo S S Mo S S Mo S S Mo S S Mo S S Mo S S Mo S S Mo S S Mo S S Mo S S Cu Cu S S S S Cu Cu S S S S Cu Cu S S S S Cu Cu S S S S Cu Cu S S S S Cu Cu S S S S Cu Cu S S S S Cu Cu S S S S Cu Cu S S S S Cu Cu S S S S Cu Cu S S S S Cu Cu S S S", "substrate_atoms": 132, "positions_from_the_learned_potential_A": [[-7.95, 0.93, 7.26], [-7.95, 2.76, 8.81], [-7.95, 0.93, 10.36], [-9.53, -0.0, 13.4], [-9.53, 1.83, 14.95], [-9.53, 0.0, 16.51], [-9.53, 1.83, 19.6], [-7.94, 0.92, 21.16], [-9.53, 1.83, 22.71], [-7.94, 0.89, 25.72], [-7.95, 2.73, 27.26], [-7.95, 0.92, 28.84], [-9.53, 3.68, 7.26], [-9.54, 5.51, 8.81], [-9.53, 3.68, 10.36], [-11.12, 2.75, 13.4], [-11.12, 4.59, 14.95], [-11.12, 2.75, 16.51], [-11.12, 4.59, 19.6], [-9.53, 3.67, 21.16], [-11.12, 4.59, 22.71], [-9.54, 3.66, 25.72], [-9.53, 5.49, 27.28], [-9.51, 3.67, 28.82], [-4.77, 0.93, 7.26], [-4.77, 2.76, 8.81], [-4.77, 0.93, 10.36], [-6.36, 0.0, 13.4], [-6.36, 1.83, 14.95], [-6.36, 0.0, 16.51], [-6.36, 1.83, 19.6], [-4.77, 0.92, 21.16], [-6.36, 1.83, 22.71], [-4.76, 0.9, 25.75], [-4.76, 2.74, 27.3], [-4.77, 0.91, 28.86], [-6.36, 3.68, 7.26], [-6.36, 5.51, 8.81], [-6.36, 3.68, 10.36], [-7.94, 2.75, 13.4], [-7.94, 4.59, 14.95], [-7.94, 2.75, 16.51], [-7.94, 4.59, 19.6], [-6.36, 3.67, 21.16], [-7.94, 4.59, 22.71], [-6.34, 3.66, 25.73], [-6.35, 5.5, 27.29], [-6.38, 3.65, 28.81], [-7.95, 6.43, 7.26], [-6.36, 0.01, 8.81], [-7.95, 6.43, 10.36], [-9.53, 5.5, 13.4], [-7.94, -0.92, 14.95], [-9.53, 5.5, 16.51], [-7.94, -0.92, 19.6], [-7.94, 6.42, 21.16], [-7.94, -0.92, 22.71], [-7.94, 6.42, 25.74], [-6.35, -0.01, 27.3], [-7.95, 6.41, 28.85], [-1.59, 0.93, 7.26], [-1.59, 2.76, 8.81], [-1.59, 0.93, 10.36], [-3.18, 0.0, 13.4], [-3.18, 1.83, 14.95], [-3.18, 0.0, 16.51], [-3.18, 1.83, 19.6], [-1.59, 0.92, 21.16], [-3.18, 1.83, 22.71], [-1.59, 0.9, 25.75], [-1.59, 2.73, 27.3], [-1.58, 0.9, 28.86], [-3.18, 3.68, 7.26], [-3.18, 5.51, 8.81], [-3.18, 3.68, 10.36], [-4.77, 2.75, 13.4], [-4.77, 4.59, 14.95], [-4.77, 2.75, 16.51], [-4.77, 4.59, 19.6], [-3.18, 3.67, 21.16], [-4.77, 4.59, 22.71], [-3.17, 3.66, 25.74], [-3.18, 5.49, 27.3], [-3.17, 3.65, 28.86], [-4.77, 6.43, 7.26], [-3.18, 0.01, 8.81], [-4.77, 6.43, 10.36], [-6.36, 5.5, 13.4], [-4.77, -0.92, 14.95], [-6.36, 5.5, 16.51], [-4.77, -0.92, 19.6], [-4.77, 6.42, 21.16], [-4.77, -0.92, 22.71], [-4.76, 6.41, 25.75], [-3.18, -0.01, 27.31], [-4.76, 6.41, 28.85], [-9.53, -1.83, 7.26], [-9.54, 0.01, 8.81], [-9.53, -1.82, 10.36], [-0.0, 0.0, 13.4], [-11.12, -0.92, 14.95], [-11.12, -2.75, 16.51], [-11.12, -0.92, 19.6], [-9.53, -1.83, 21.16], [-11.12, -0.92, 22.71], [-9.54, -1.85, 25.73], [-9.53, -0.02, 27.28], [-9.53, -1.85, 28.84], [-11.12, 0.93, 7.26], [-11.12, 2.76, 8.81], [-11.12, 0.93, 10.36], [-1.59, 2.75, 13.4], [-1.59, 4.59, 14.95], [-1.59, 2.75, 16.51], [-1.59, 4.59, 19.6], [-11.12, 0.92, 21.16], [-1.59, 4.59, 22.71], [-11.12, 0.9, 25.73], [-11.12, 2.74, 27.29], [-11.12, 0.89, 28.85], [-1.59, 6.43, 7.26], [-0.0, 0.01, 8.81], [-1.59, 6.43, 10.36], [-3.18, 5.5, 13.4], [-3.18, 7.34, 14.95], [-3.18, 5.5, 16.51], [-3.18, 7.34, 19.6], [-1.59, 6.42, 21.16], [-3.18, 7.34, 22.71], [-1.59, 6.41, 25.74], [-1.59, 8.24, 27.3], [-1.59, 6.41, 28.86], [-7.57, 1.26, 43.14], [-10.3, 4.88, 41.78], [-9.51, 0.91, 41.98], [-8.41, 6.21, 42.23], [-12.32, 3.67, 42.23], [-0.68, 2.98, 41.65], [-9.33, 2.98, 41.04], [-0.88, 0.84, 40.28], [-1.54, 4.94, 40.28], [-9.65, -2.13, 40.18], [-8.79, -0.26, 40.17], [-10.53, 2.74, 39.4], [-8.16, 5.5, 39.07], [-9.57, 0.84, 38.19], [-10.37, 4.96, 38.23], [-7.52, 2.22, 38.24], [-0.5, 2.21, 38.23], [-1.45, 7.16, 37.43], [-8.6, -1.1, 37.03], [-1.61, 4.97, 36.27], [-0.84, 0.85, 36.24], [-10.34, 1.95, 36.19], [-9.56, 3.85, 36.21], [-9.75, -1.36, 35.39], [-7.35, 1.4, 35.04], [-10.38, 4.97, 34.19], [-9.5, 0.88, 34.14], [-8.36, 6.29, 34.27], [-1.27, 6.34, 34.31], [-0.61, 3.08, 33.39], [-9.43, 3.1, 32.87], [-0.81, 0.93, 32.66], [-1.59, 4.94, 32.53], [-9.63, -2.13, 32.24], [-8.69, -0.32, 32.18], [-10.85, 2.87, 31.44], [-2.01, 2.64, 43.14], [-4.74, 6.26, 41.78], [-3.95, 2.28, 41.98], [-2.85, 7.59, 42.23], [-6.76, 5.04, 42.23], [-6.24, 1.6, 41.65], [-3.77, 4.36, 41.04], [-6.44, -0.54, 40.28], [-7.1, 3.56, 40.28], [-4.09, -0.75, 40.18], [-3.23, 1.11, 40.17], [-4.97, 4.12, 39.4], [-2.6, 6.88, 39.07], [-4.01, 2.22, 38.19], [-4.81, 6.33, 38.23], [-1.96, 3.6, 38.24], [-6.06, 0.84, 38.23], [-7.02, 5.79, 37.43], [-3.04, 0.28, 37.03], [-7.17, 3.59, 36.26], [-6.4, -0.53, 36.23], [-4.78, 3.32, 36.2], [-4.0, 5.22, 36.22], [-4.19, 0.01, 35.39], [-1.78, 2.78, 35.05], [-4.83, 6.35, 34.17], [-3.94, 2.26, 34.15], [-2.8, 7.66, 34.27], [-6.83, 4.96, 34.29], [-6.18, 1.71, 33.39], [-3.85, 4.48, 32.9], [-6.37, -0.44, 32.65], [-7.13, 3.57, 32.5], [-4.07, -0.73, 32.2], [-3.13, 1.07, 32.2], [-5.22, 4.2, 31.41]], "relaxed_positions_A": [[-7.95, 0.93, 7.26], [-7.95, 2.76, 8.81], [-7.95, 0.93, 10.36], [-9.53, 0.0, 13.4], [-9.53, 1.83, 14.95], [-9.53, 0.0, 16.51], [-9.53, 1.83, 19.6], [-7.94, 0.92, 21.16], [-9.53, 1.83, 22.71], [-7.93, 0.9, 25.74], [-7.94, 2.74, 27.27], [-7.93, 0.92, 28.85], [-9.53, 3.68, 7.26], [-9.54, 5.51, 8.81], [-9.53, 3.68, 10.36], [-11.12, 2.75, 13.4], [-11.12, 4.59, 14.95], [-11.12, 2.75, 16.51], [-11.12, 4.59, 19.6], [-9.53, 3.67, 21.16], [-11.12, 4.59, 22.71], [-9.53, 3.67, 25.73], [-9.52, 5.5, 27.29], [-9.5, 3.67, 28.83], [-4.77, 0.93, 7.26], [-4.77, 2.76, 8.81], [-4.77, 0.93, 10.36], [-6.36, 0.0, 13.4], [-6.36, 1.83, 14.95], [-6.36, 0.0, 16.51], [-6.36, 1.83, 19.6], [-4.77, 0.92, 21.16], [-6.36, 1.83, 22.71], [-4.75, 0.91, 25.76], [-4.75, 2.75, 27.31], [-4.76, 0.92, 28.87], [-6.36, 3.68, 7.26], [-6.36, 5.51, 8.81], [-6.36, 3.68, 10.36], [-7.94, 2.75, 13.4], [-7.94, 4.59, 14.95], [-7.94, 2.75, 16.51], [-7.94, 4.59, 19.6], [-6.36, 3.67, 21.16], [-7.94, 4.59, 22.71], [-6.33, 3.67, 25.74], [-6.34, 5.5, 27.31], [-6.37, 3.65, 28.83], [-7.95, 6.43, 7.26], [-6.36, 0.01, 8.81], [-7.95, 6.43, 10.36], [-9.53, 5.5, 13.4], [-7.94, -0.92, 14.95], [-9.53, 5.5, 16.51], [-7.94, -0.92, 19.6], [-7.94, 6.42, 21.16], [-7.94, -0.92, 22.71], [-7.92, 6.42, 25.75], [-6.34, -0.0, 27.31], [-7.94, 6.42, 28.87], [-1.59, 0.93, 7.26], [-1.59, 2.76, 8.81], [-1.59, 0.93, 10.36], [-3.18, 0.0, 13.4], [-3.18, 1.83, 14.95], [-3.18, 0.0, 16.51], [-3.18, 1.83, 19.6], [-1.59, 0.92, 21.16], [-3.18, 1.83, 22.71], [-1.58, 0.91, 25.76], [-1.58, 2.74, 27.31], [-1.57, 0.91, 28.87], [-3.18, 3.68, 7.26], [-3.18, 5.51, 8.81], [-3.18, 3.68, 10.36], [-4.77, 2.75, 13.4], [-4.77, 4.59, 14.95], [-4.77, 2.75, 16.51], [-4.77, 4.59, 19.6], [-3.18, 3.67, 21.16], [-4.77, 4.59, 22.71], [-3.17, 3.66, 25.76], [-3.17, 5.5, 27.31], [-3.16, 3.66, 28.87], [-4.77, 6.43, 7.26], [-3.18, 0.01, 8.81], [-4.77, 6.43, 10.36], [-6.36, 5.5, 13.4], [-4.77, -0.92, 14.95], [-6.36, 5.5, 16.51], [-4.77, -0.92, 19.6], [-4.77, 6.42, 21.16], [-4.77, -0.92, 22.71], [-4.75, 6.42, 25.76], [-3.17, -0.0, 27.32], [-4.75, 6.42, 28.87], [-9.53, -1.83, 7.26], [-9.54, 0.01, 8.81], [-9.53, -1.82, 10.36], [0.0, 0.0, 13.4], [-11.12, -0.92, 14.95], [-11.12, -2.75, 16.51], [-11.12, -0.92, 19.6], [-9.53, -1.83, 21.16], [-11.12, -0.92, 22.71], [-9.53, -1.84, 25.75], [-9.52, -0.01, 27.3], [-9.51, -1.84, 28.85], [-11.12, 0.93, 7.26], [-11.12, 2.76, 8.81], [-11.12, 0.93, 10.36], [-1.59, 2.75, 13.4], [-1.59, 4.59, 14.95], [-1.59, 2.75, 16.51], [-1.59, 4.59, 19.6], [-11.12, 0.92, 21.16], [-1.59, 4.59, 22.71], [-11.11, 0.91, 25.75], [-11.11, 2.75, 27.31], [-11.11, 0.9, 28.86], [-1.59, 6.43, 7.26], [-0.0, 0.01, 8.81], [-1.59, 6.43, 10.36], [-3.18, 5.5, 13.4], [-3.18, 7.34, 14.95], [-3.18, 5.5, 16.51], [-3.18, 7.34, 19.6], [-1.59, 6.42, 21.16], [-3.18, 7.34, 22.71], [-1.58, 6.41, 25.76], [-1.58, 8.25, 27.31], [-1.57, 6.41, 28.87], [-7.59, 1.27, 43.2], [-10.31, 4.88, 41.84], [-9.52, 0.91, 42.04], [-8.42, 6.22, 42.29], [-12.34, 3.67, 42.29], [-0.69, 2.98, 41.71], [-9.34, 2.99, 41.1], [-0.89, 0.84, 40.34], [-1.55, 4.94, 40.34], [-9.66, -2.13, 40.24], [-8.8, -0.26, 40.22], [-10.54, 2.74, 39.46], [-8.17, 5.51, 39.13], [-9.58, 0.84, 38.25], [-10.38, 4.96, 38.29], [-7.54, 2.23, 38.3], [-0.51, 2.21, 38.29], [-1.47, 7.17, 37.49], [-8.61, -1.1, 37.09], [-1.62, 4.97, 36.3], [-0.85, 0.85, 36.29], [-10.35, 1.95, 36.23], [-9.57, 3.85, 36.24], [-9.75, -1.35, 35.43], [-7.35, 1.4, 35.07], [-10.38, 4.96, 34.25], [-9.51, 0.86, 34.21], [-8.37, 6.29, 34.31], [-1.3, 6.35, 34.35], [-0.63, 3.06, 33.42], [-9.45, 3.09, 32.92], [-0.85, 0.91, 32.63], [-1.6, 4.93, 32.54], [-9.65, -2.15, 32.31], [-8.73, -0.33, 32.23], [-10.85, 2.86, 31.48], [-2.02, 2.64, 43.2], [-4.75, 6.26, 41.84], [-3.96, 2.29, 42.04], [-2.86, 7.59, 42.29], [-6.77, 5.04, 42.29], [-6.25, 1.6, 41.71], [-3.78, 4.36, 41.1], [-6.46, -0.54, 40.34], [-7.11, 3.56, 40.34], [-4.1, -0.75, 40.24], [-3.24, 1.11, 40.22], [-4.98, 4.12, 39.46], [-2.61, 6.88, 39.13], [-4.02, 2.22, 38.25], [-4.82, 6.34, 38.29], [-1.97, 3.6, 38.3], [-6.07, 0.84, 38.29], [-7.03, 5.79, 37.49], [-3.05, 0.28, 37.09], [-7.18, 3.59, 36.29], [-6.41, -0.53, 36.29], [-4.79, 3.32, 36.23], [-4.02, 5.22, 36.24], [-4.2, 0.02, 35.43], [-1.78, 2.77, 35.08], [-4.83, 6.34, 34.23], [-3.96, 2.24, 34.22], [-2.81, 7.67, 34.32], [-6.85, 4.97, 34.33], [-6.2, 1.69, 33.41], [-3.88, 4.48, 32.96], [-6.41, -0.46, 32.62], [-7.11, 3.57, 32.5], [-4.09, -0.74, 32.27], [-3.17, 1.07, 32.25], [-5.2, 4.2, 31.44]], "largest_force_eV_per_A": 0.018}, "notes_on_the_results": {"warnings": ["The Fermi level has reached r²SCAN's own valence band, whose carriers hold it back, so the barriers are less sure. The edges are read just behind the relaxed atoms."]}, "run_times": ["structure search with the learned potential PET-MAD and D3 (204 atoms): 264 s on 16 vCPUs (AMD EPYC).", "r²SCAN+rVV10 potentials and edges of a bulk crystal in our DFT code (3 atoms): 9 s on 16 vCPUs (AMD EPYC).", "HSE06 band edges of a bulk crystal in our DFT code (3 atoms): 17 s on 16 vCPUs (AMD EPYC).", "r²SCAN+rVV10 relaxation of a slab in our DFT code, 3 runs (72 to 204 atoms): 45 to 451 s each on 16 vCPUs (AMD EPYC, Intel Xeon).", "r²SCAN+rVV10 single point of a slab in our DFT code (204 atoms): 291 s on 60 vCPUs (AMD EPYC).", "r²SCAN+rVV10 single point of a slab in our DFT code, 2 runs (72 to 132 atoms): 67 to 140 s each on 16 vCPUs (AMD EPYC)."]}